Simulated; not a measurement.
{"formula": "Ti5Ru6In", "space_group": "Immm", "property": "orbital make-up of the electronic states", "method": {"name": "r²SCAN, with Löwdin's projections of the states", "program": "our DFT code", "known_error": "In our tests on 61 crystals, our DFT code and VASP agreed within 0.05 eV on a centre and 1 point on a share nine times in ten, but another choice of orbitals often changes a share by 10 to 60% of itself, and typically moves a centre by 0.1 eV, or by 0.3 for an early metal's d and 0.7 for a metal's p."}, "notes": ["Our DFT code projects the states on free atoms' orbitals, made orthogonal by Löwdin's method, and our own script averages over energy, so counts and shares are approximate.", "A shell's centre is the mean energy of the middle 80% of its filled states, over all its element's atoms, and its marks are the means around their 10% and 90% points. Its count includes its share of the bonds, so a formally empty shell has one too.", "Energies are from the Fermi level, and states are counted down to −12 eV, or −17 for Ti 3d, In 5s and In 5p. A shell may have gaps between its marks, so its centre is a mean and needn't be a level. Weight in a distant band can pull a mark far out, and the centre too.", "Densities of states are of both spins, and are converged to about 5%, except beside narrow peaks and in dips. Those at the Fermi level are averaged over about 0.1 eV, so beside a steep edge they take in its tail.", "The rest of the states lies in shells that aren't named, such as most elements' outer s, or in no orbital, as between the atoms. Most metals' empty p shells aren't projected on, so their neighbours' counts and shares take in part of that weight.", "These states are calculated without spin–orbit coupling, which would split In 5p."], "values": {"filled_shells": {"Ti 3d": {"electrons_per_atom": 2.7, "centre_eV": -2.32, "lower_mark_eV": -4.1, "upper_mark_eV": -0.6}, "Ru 4d": {"electrons_per_atom": 7.4, "centre_eV": -2.45, "lower_mark_eV": -4.1, "upper_mark_eV": -0.9}, "In 5s": {"electrons_per_atom": 1.1, "centre_eV": -6.65, "lower_mark_eV": -7.9, "upper_mark_eV": -1.8}, "In 5p": {"electrons_per_atom": 2.3, "centre_eV": -3.34, "lower_mark_eV": -5.2, "upper_mark_eV": -0.8}}, "states_at_the_fermi_level_per_eV_per_atom": 0.26, "mean_states_per_eV_per_atom_in_ranges_from_the_fermi_level": {"−1.5 to 0 eV": 0.95, "−0.3 to 0 eV": 0.49, "0 to 0.3 eV": 0.18, "0 to 1.5 eV": 0.58}, "shares_at_the_fermi_level_percent": {"Ti 3d": 33, "Ru 4d": 29, "In 5p": 9, "In 5s": 1, "the rest": 28}, "states_at_the_fermi_level_per_eV_per_atom_of_its_element": {"Ti 3d": 0.2, "Ru 4d": 0.15, "In 5s": 0.039, "In 5p": 0.26}}, "structure": {"cell": {"a": 4.367, "b": 6.202, "c": 13.057}, "sites": [["Ti", "2a", 0, 0, 0], ["Ti", "4i", 0, 0, 0.337], ["Ti", "4j", 0.5, 0, 0.168], ["Ru", "4h", 0, 0.2636, 0.5], ["Ru", "8l", 0, 0.2434, 0.1713], ["In", "2d", 0.5, 0, 0.5]], "relaxed_in": "r²SCAN", "starting_structure": "a guess, made by putting other elements into another crystal's structure, and relaxing or resizing it with learned potentials"}, "ground_state": {"method": "r²SCAN", "program": "our DFT code", "energy_above_hull_meV_per_atom": 3, "magnetic_order": "none"}, "notes_on_the_results": {"notes": ["Within 1.5 eV of the Fermi level the density of states, per eV and atom and averaged over about 0.1 eV, is highest (2.05) at +1.40 eV. Within 1.5 eV of the Fermi level it is lowest (0.10) at +0.50 eV."]}, "run_times": {"this_property": ["Our DFT code, r²SCAN single point with density of states (12 atoms, 9×9×9 k-mesh, 16×16×16 k-mesh for the density of states): 68 s on 16 vCPUs (AMD EPYC)."]}}